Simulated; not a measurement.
{"series": "TiSi2 (C49) with any excess held in solution", "what_changes": "the composition", "about": "These values are gathered from the members' own records, and the series may have further members that aren't given here. A pair of members is compared in the methods that have both. The methods disagree on it if two put it in opposite orders, each by more than any stated margin, and it's otherwise too close to tell if one is within that margin. Signs are counted likewise. A percentage is null where the mean size is within the margin. Agreement between methods doesn't show that they're right.", "quantities": [{"quantity": "the activation energy for carrying Si through the bulk, in the direction where it's least, in eV", "methods_and_checks": ["Plane-wave DFT, on the structures of each member's meta-GGA, which began from a learned potential's search. PBEsol and RPBE are single points. An activation energy is the slope of the net transport's Arrhenius plot at 300 °C, with dilute defects in equilibrium, and includes their formation. In a compound a tracer's can be lower. This method missed its lab check. The main method differed from the measured values of 12 energies of vacancies' formation and migration by 12% on average; 5 elements' activation energies of self-diffusion by 3% on average; 5 elements' diffusion coefficients at high temperatures by a factor of 6.9 on average (all too low); 7 tracers' activation energies in compounds by 27% on average (5 too high); and 4 tracers' diffusion coefficients in compounds by a factor of 110 on average (all too low). Those are in Al, Co, Cu, Mo, MoSi2, Ni2Si, Ni3Al, NiAl, TiAl and W, and we found no firm value for Ru, Rh or Ir. Only the compounds' tracers were outside our limits. Compounds were taken as exactly stoichiometric, though a slight excess of one element can move their energies by more than these misses."], "members": [{"member": "0.2 at.% more Ti", "note": "It leaves out the Si antisite with a vacancy and Ti antisite with a vacancy, which could be faster. For the divacancy: The potential's search left paths untried or unsettled that might be lower.", "r²SCAN": 0.34, "PBEsol": 0.57, "RPBE": 0.3}, {"member": "stoichiometric", "note": "It leaves out the Si antisite with a vacancy and Ti antisite with a vacancy, which could be faster. For the divacancy: The potential's search left paths untried or unsettled that might be lower.", "r²SCAN": 1.18, "PBEsol": 1.32, "RPBE": 1.07}, {"member": "0.2 at.% more Si", "note": "It leaves out the Si antisite with a vacancy and Ti antisite with a vacancy, which could be faster. For the divacancy: The potential's search left paths untried or unsettled that might be lower.", "r²SCAN": 1.63, "PBEsol": 1.85, "RPBE": 1.47}], "agreement": {"margin": 0.05, "all methods": {"on_each_member's_sign": {"agree": 3, "disagree": 0}, "on_each_pair's_order": {"agree": 3, "disagree": 0}}, "PBEsol against r²SCAN": {"on_each_member's_sign": {"agree": 3, "disagree": 0}, "on_each_pair's_order": {"agree": 3, "disagree": 0}, "mean_difference": 0.197, "mean_absolute_difference_as_percent_of_the_mean_size": 18.7, "mean_absolute_difference_in_changes_between_members_as_percent_of_their_mean_size": 7.0}, "RPBE against r²SCAN": {"on_each_member's_sign": {"agree": 3, "disagree": 0}, "on_each_pair's_order": {"agree": 3, "disagree": 0}, "mean_difference": -0.103, "mean_absolute_difference_as_percent_of_the_mean_size": 9.8, "mean_absolute_difference_in_changes_between_members_as_percent_of_their_mean_size": 9.3}}}, {"quantity": "the activation energy for carrying Ti through the bulk, in the direction where it's least, in eV", "methods_and_checks": ["Plane-wave DFT, on the structures of each member's meta-GGA, which began from a learned potential's search. PBEsol and RPBE are single points. An activation energy is the slope of the net transport's Arrhenius plot at 300 °C, with dilute defects in equilibrium, and includes their formation. In a compound a tracer's can be lower. This method missed its lab check. The main method differed from the measured values of 12 energies of vacancies' formation and migration by 12% on average; 5 elements' activation energies of self-diffusion by 3% on average; 5 elements' diffusion coefficients at high temperatures by a factor of 6.9 on average (all too low); 7 tracers' activation energies in compounds by 27% on average (5 too high); and 4 tracers' diffusion coefficients in compounds by a factor of 110 on average (all too low). Those are in Al, Co, Cu, Mo, MoSi2, Ni2Si, Ni3Al, NiAl, TiAl and W, and we found no firm value for Ru, Rh or Ir. Only the compounds' tracers were outside our limits. Compounds were taken as exactly stoichiometric, though a slight excess of one element can move their energies by more than these misses."], "members": [{"member": "0.2 at.% more Ti", "note": "It leaves out the Si antisite with a vacancy and Ti antisite with a vacancy, which could be faster. For the divacancy: The potential's search left paths untried or unsettled that might be lower.", "r²SCAN": 5.04, "PBEsol": 5.13, "RPBE": 4.55}, {"member": "stoichiometric", "note": "It leaves out the Si antisite with a vacancy and Ti antisite with a vacancy, which could be faster. For the divacancy: The potential's search left paths untried or unsettled that might be lower.", "r²SCAN": 4.2, "PBEsol": 4.38, "RPBE": 3.79}, {"member": "0.2 at.% more Si", "note": "It leaves out the Si antisite with a vacancy and Ti antisite with a vacancy, which could be faster. For the divacancy: The potential's search left paths untried or unsettled that might be lower.", "r²SCAN": 3.75, "PBEsol": 3.85, "RPBE": 3.39}], "agreement": {"margin": 0.05, "all methods": {"on_each_member's_sign": {"agree": 3, "disagree": 0}, "on_each_pair's_order": {"agree": 3, "disagree": 0}}, "PBEsol against r²SCAN": {"on_each_member's_sign": {"agree": 3, "disagree": 0}, "on_each_pair's_order": {"agree": 3, "disagree": 0}, "mean_difference": 0.123, "mean_absolute_difference_as_percent_of_the_mean_size": 2.8, "mean_absolute_difference_in_changes_between_members_as_percent_of_their_mean_size": 7.0}, "RPBE against r²SCAN": {"on_each_member's_sign": {"agree": 3, "disagree": 0}, "on_each_pair's_order": {"agree": 3, "disagree": 0}, "mean_difference": -0.42, "mean_absolute_difference_as_percent_of_the_mean_size": 9.7, "mean_absolute_difference_in_changes_between_members_as_percent_of_their_mean_size": 10.1}}}, {"quantity": "the activation energy for carrying whole formula units through the bulk, in the direction where it's least, in eV", "methods_and_checks": ["Plane-wave DFT, on the structures of each member's meta-GGA, which began from a learned potential's search. PBEsol and RPBE are single points. An activation energy is the slope of the net transport's Arrhenius plot at 300 °C, with dilute defects in equilibrium, and includes their formation. In a compound a tracer's can be lower. This method missed its lab check. The main method differed from the measured values of 12 energies of vacancies' formation and migration by 12% on average; 5 elements' activation energies of self-diffusion by 3% on average; 5 elements' diffusion coefficients at high temperatures by a factor of 6.9 on average (all too low); 7 tracers' activation energies in compounds by 27% on average (5 too high); and 4 tracers' diffusion coefficients in compounds by a factor of 110 on average (all too low). Those are in Al, Co, Cu, Mo, MoSi2, Ni2Si, Ni3Al, NiAl, TiAl and W, and we found no firm value for Ru, Rh or Ir. Only the compounds' tracers were outside our limits. Compounds were taken as exactly stoichiometric, though a slight excess of one element can move their energies by more than these misses."], "members": [{"member": "0.2 at.% more Ti", "note": "It leaves out the Si antisite with a vacancy and Ti antisite with a vacancy, which could be faster. For the divacancy: The potential's search left paths untried or unsettled that might be lower.", "r²SCAN": 5.04, "PBEsol": 5.13, "RPBE": 4.55}, {"member": "stoichiometric", "note": "It leaves out the Si antisite with a vacancy and Ti antisite with a vacancy, which could be faster. For the divacancy: The potential's search left paths untried or unsettled that might be lower.", "r²SCAN": 4.2, "PBEsol": 4.38, "RPBE": 3.79}, {"member": "0.2 at.% more Si", "note": "It leaves out the Si antisite with a vacancy and Ti antisite with a vacancy, which could be faster. For the divacancy: The potential's search left paths untried or unsettled that might be lower.", "r²SCAN": 3.75, "PBEsol": 3.85, "RPBE": 3.39}], "agreement": {"margin": 0.05, "all methods": {"on_each_member's_sign": {"agree": 3, "disagree": 0}, "on_each_pair's_order": {"agree": 3, "disagree": 0}}, "PBEsol against r²SCAN": {"on_each_member's_sign": {"agree": 3, "disagree": 0}, "on_each_pair's_order": {"agree": 3, "disagree": 0}, "mean_difference": 0.123, "mean_absolute_difference_as_percent_of_the_mean_size": 2.8, "mean_absolute_difference_in_changes_between_members_as_percent_of_their_mean_size": 7.0}, "RPBE against r²SCAN": {"on_each_member's_sign": {"agree": 3, "disagree": 0}, "on_each_pair's_order": {"agree": 3, "disagree": 0}, "mean_difference": -0.42, "mean_absolute_difference_as_percent_of_the_mean_size": 9.7, "mean_absolute_difference_in_changes_between_members_as_percent_of_their_mean_size": 10.1}}}]}